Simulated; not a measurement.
{"series": "Wet etching of Ga(OH)₂(H₂O)–AsH₂ by HF", "what_changes": "the number of explicit waters", "about": "These values are gathered from the members' own records, and the series may have further members that aren't given here. A pair of members is compared in the methods that have both. The methods disagree on it if two put it in opposite orders, each by more than any stated margin, and it's otherwise too close to tell if one is within that margin. Signs are counted likewise. A percentage is null where the mean size is within the margin. Agreement between methods doesn't show that they're right.", "quantities": [{"quantity": "the free-energy barrier at 25 °C, in kJ/mol, as the largest rise from the separate reactants, their complex or an intermediate", "methods_and_checks": ["Each cluster is a free molecule, whose name gives the bond that breaks after a dash, or as atoms 1 and 2 of its SMILES, and one step's rate isn't a film's etch rate. The functionals' values are def2-TZVPD single points by PySCF 2.15.1, in SMD water unless another continuum is named, on B3LYP-D4's structures, which a learned potential proposed, and with B3LYP-D4's vibrations. Any CCSD(T) is Psi4 1.11's DLPNO, with MP2's correction to the basis limit and ωB97M-V's solvation. The separate reactants are the cluster alone, and the etchant with its waters, each at 1 mol/L but for water, which is pure. Every method's barrier is along the path whose top is the lowest found by ωB97M-V, though it may start from a minimum beside that path, and every method's highest free energy is on that same path, which needn't be the lowest by the other methods. These calculations missed their check against measurements. ωB97M-V's barriers are 13 kJ/mol (17%) off on average for molecules in water, and order 49 of 53 clearly different pairs rightly, but its differences are about as far off as the measured ones are large. Against films' etch rates it's 27 kJ/mol (30%) off for Si, Ge and their compounds, and 44 (54%) too low for metals' oxides. It orders only 24 of 35 clear pairs of films rightly, and wrongly makes nitride faster than silica in dilute HF, and Ge slower than Si in H₂O₂.", "A metal starts with at most four neighbours here, fewer than it has in many solids, and so may react far more easily than its film. Its levels include its uptake of water, which is taken to be fast, so they aren't like for like with a nonmetal's. It can take up only the case's own few waters, which it shares with any second metal, so it may still have too few."], "members": [{"member": "no further water molecules", "note": "Binding first. Its record lists a doubt.", "ωB97M-V": 88.3, "PBE0-D3(BJ)": 77.5, "r²SCAN-D4": 74.0, "LC-ωPBE-D3(BJ)": 72.3, "CCSD(T)": 94.9, "ωB97M-V in C-PCM": 100.6}, {"member": "1 further water molecule", "note": "Binding first.", "ωB97M-V": 75.7, "PBE0-D3(BJ)": 65.2, "r²SCAN-D4": 62.9, "LC-ωPBE-D3(BJ)": 59.9, "CCSD(T)": 82.2, "ωB97M-V in C-PCM": 89.0}, {"member": "2 further water molecules", "note": "Binding first.", "ωB97M-V": 79.0, "PBE0-D3(BJ)": 67.8, "r²SCAN-D4": 65.5, "LC-ωPBE-D3(BJ)": 61.8, "ωB97M-V in C-PCM": 89.2}, {"member": "3 further water molecules", "note": "Binding first.", "ωB97M-V": 80.5, "PBE0-D3(BJ)": 70.8, "r²SCAN-D4": 67.6, "LC-ωPBE-D3(BJ)": 66.5, "CCSD(T)": 86.6, "ωB97M-V in C-PCM": 93.5}, {"member": "4 further water molecules", "note": "Binding first.", "ωB97M-V": 81.5, "PBE0-D3(BJ)": 70.6, "r²SCAN-D4": 69.6, "LC-ωPBE-D3(BJ)": 64.1, "ωB97M-V in C-PCM": 91.4}, {"member": "6 further water molecules", "note": "Binding first.", "ωB97M-V": 74.5, "PBE0-D3(BJ)": 68.3, "r²SCAN-D4": 65.8, "LC-ωPBE-D3(BJ)": 58.3, "ωB97M-V in C-PCM": 92.9}], "agreement": {"margin": 4.0, "all methods": {"on_each_member's_sign": {"agree": 6, "disagree": 0}, "on_each_pair's_order": {"agree": 6, "disagree": 0, "too_close_to_tell": 9}}, "PBE0-D3(BJ) against ωB97M-V": {"on_each_member's_sign": {"agree": 6, "disagree": 0}, "on_each_pair's_order": {"agree": 7, "disagree": 0, "too_close_to_tell": 8}, "mean_difference": -9.88, "mean_absolute_difference_as_percent_of_the_mean_size": 12.4, "mean_absolute_difference_in_changes_between_members_as_percent_of_their_mean_size": 32.9}, "r²SCAN-D4 against ωB97M-V": {"on_each_member's_sign": {"agree": 6, "disagree": 0}, "on_each_pair's_order": {"agree": 7, "disagree": 0, "too_close_to_tell": 8}, "mean_difference": -12.4, "mean_absolute_difference_as_percent_of_the_mean_size": 15.5, "mean_absolute_difference_in_changes_between_members_as_percent_of_their_mean_size": 37.4}, "LC-ωPBE-D3(BJ) against ωB97M-V": {"on_each_member's_sign": {"agree": 6, "disagree": 0}, "on_each_pair's_order": {"agree": 9, "disagree": 0, "too_close_to_tell": 6}, "mean_difference": -16.1, "mean_absolute_difference_as_percent_of_the_mean_size": 20.1, "mean_absolute_difference_in_changes_between_members_as_percent_of_their_mean_size": 24.3}, "ωB97M-V in C-PCM against ωB97M-V": {"on_each_member's_sign": {"agree": 6, "disagree": 0}, "on_each_pair's_order": {"agree": 6, "disagree": 0, "too_close_to_tell": 9}, "mean_difference": 12.9, "mean_absolute_difference_as_percent_of_the_mean_size": 16.1, "mean_absolute_difference_in_changes_between_members_as_percent_of_their_mean_size": 59.7}, "CCSD(T) against ωB97M-V": {"on_each_member's_sign": {"agree": 3, "disagree": 0}, "on_each_pair's_order": {"agree": 3, "disagree": 0}, "mean_difference": 6.4, "mean_absolute_difference_as_percent_of_the_mean_size": 7.9, "mean_absolute_difference_in_changes_between_members_as_percent_of_their_mean_size": 4.0}}}, {"quantity": "the path's highest free energy above the separate reactants at 25 °C, in kJ/mol", "methods_and_checks": ["Each cluster is a free molecule, whose name gives the bond that breaks after a dash, or as atoms 1 and 2 of its SMILES, and one step's rate isn't a film's etch rate. The functionals' values are def2-TZVPD single points by PySCF 2.15.1, in SMD water unless another continuum is named, on B3LYP-D4's structures, which a learned potential proposed, and with B3LYP-D4's vibrations. Any CCSD(T) is Psi4 1.11's DLPNO, with MP2's correction to the basis limit and ωB97M-V's solvation. The separate reactants are the cluster alone, and the etchant with its waters, each at 1 mol/L but for water, which is pure. Every method's barrier is along the path whose top is the lowest found by ωB97M-V, though it may start from a minimum beside that path, and every method's highest free energy is on that same path, which needn't be the lowest by the other methods. These calculations missed their check against measurements. ωB97M-V's barriers are 13 kJ/mol (17%) off on average for molecules in water, and order 49 of 53 clearly different pairs rightly, but its differences are about as far off as the measured ones are large. Against films' etch rates it's 27 kJ/mol (30%) off for Si, Ge and their compounds, and 44 (54%) too low for metals' oxides. It orders only 24 of 35 clear pairs of films rightly, and wrongly makes nitride faster than silica in dilute HF, and Ge slower than Si in H₂O₂.", "A metal starts with at most four neighbours here, fewer than it has in many solids, and so may react far more easily than its film. Its levels include its uptake of water, which is taken to be fast, so they aren't like for like with a nonmetal's. It can take up only the case's own few waters, which it shares with any second metal, so it may still have too few."], "members": [{"member": "no further water molecules", "ωB97M-V": 50.5, "PBE0-D3(BJ)": 36.4, "r²SCAN-D4": 28.6, "LC-ωPBE-D3(BJ)": 36.1, "CCSD(T)": 64.5, "ωB97M-V in C-PCM": 58.4}, {"member": "1 further water molecule", "ωB97M-V": 52.6, "PBE0-D3(BJ)": 38.0, "r²SCAN-D4": 32.5, "LC-ωPBE-D3(BJ)": 38.5, "CCSD(T)": 65.3, "ωB97M-V in C-PCM": 57.5}, {"member": "2 further water molecules", "ωB97M-V": 55.2, "PBE0-D3(BJ)": 39.8, "r²SCAN-D4": 32.8, "LC-ωPBE-D3(BJ)": 42.1, "ωB97M-V in C-PCM": 60.0}, {"member": "3 further water molecules", "ωB97M-V": 53.2, "PBE0-D3(BJ)": 37.9, "r²SCAN-D4": 33.6, "LC-ωPBE-D3(BJ)": 38.9, "CCSD(T)": 65.1, "ωB97M-V in C-PCM": 55.0}, {"member": "4 further water molecules", "ωB97M-V": 50.5, "PBE0-D3(BJ)": 35.4, "r²SCAN-D4": 30.9, "LC-ωPBE-D3(BJ)": 35.9, "ωB97M-V in C-PCM": 53.4}, {"member": "6 further water molecules", "ωB97M-V": 45.7, "PBE0-D3(BJ)": 34.8, "r²SCAN-D4": 29.3, "LC-ωPBE-D3(BJ)": 34.1, "ωB97M-V in C-PCM": 55.6}], "agreement": {"margin": 4.0, "all methods": {"on_each_member's_sign": {"agree": 6, "disagree": 0}, "on_each_pair's_order": {"agree": 0, "disagree": 0, "too_close_to_tell": 15}}, "PBE0-D3(BJ) against ωB97M-V": {"on_each_member's_sign": {"agree": 6, "disagree": 0}, "on_each_pair's_order": {"agree": 2, "disagree": 0, "too_close_to_tell": 13}, "mean_difference": -14.2, "mean_absolute_difference_as_percent_of_the_mean_size": 27.8, "mean_absolute_difference_in_changes_between_members_as_percent_of_their_mean_size": null}, "r²SCAN-D4 against ωB97M-V": {"on_each_member's_sign": {"agree": 6, "disagree": 0}, "on_each_pair's_order": {"agree": 2, "disagree": 0, "too_close_to_tell": 13}, "mean_difference": -20.0, "mean_absolute_difference_as_percent_of_the_mean_size": 39.0, "mean_absolute_difference_in_changes_between_members_as_percent_of_their_mean_size": null}, "LC-ωPBE-D3(BJ) against ωB97M-V": {"on_each_member's_sign": {"agree": 6, "disagree": 0}, "on_each_pair's_order": {"agree": 5, "disagree": 0, "too_close_to_tell": 10}, "mean_difference": -13.7, "mean_absolute_difference_as_percent_of_the_mean_size": 26.7, "mean_absolute_difference_in_changes_between_members_as_percent_of_their_mean_size": null}, "ωB97M-V in C-PCM against ωB97M-V": {"on_each_member's_sign": {"agree": 6, "disagree": 0}, "on_each_pair's_order": {"agree": 2, "disagree": 0, "too_close_to_tell": 13}, "mean_difference": 5.37, "mean_absolute_difference_as_percent_of_the_mean_size": 10.5, "mean_absolute_difference_in_changes_between_members_as_percent_of_their_mean_size": null}, "CCSD(T) against ωB97M-V": {"on_each_member's_sign": {"agree": 3, "disagree": 0}, "on_each_pair's_order": {"agree": 0, "disagree": 0, "too_close_to_tell": 3}, "mean_difference": 12.9, "mean_absolute_difference_as_percent_of_the_mean_size": 24.7, "mean_absolute_difference_in_changes_between_members_as_percent_of_their_mean_size": null}}}]}